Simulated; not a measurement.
{"property": "nucleation of a metal on a surface: a small cluster, flat against heaped", "metal": "Mo", "atoms": 5, "substrate": "bare β-Mo₂N(001)", "series": ["Mo clusters on bare β-Mo₂N(001), by the number of atoms", "Clusters of 5 atoms on bare β-Mo₂N(001), by the metal", "Clusters of 5 Mo atoms, by the substrate"], "slab": "The slab was cut from the bulk crystal, with 4 atomic layers. The lowest 2 are held at the bulk's places. Its cell has 96 atoms. In r²SCAN+rVV10 this slab is slightly lower with weak magnetic moments, which may be an artefact of the functional.", "method": "Plane-wave PAW DFT, with a dipole correction, a 3×3 k-mesh and 0.15 eV of Gaussian smearing, from which the energies are extrapolated to none. PBEsol (cutoff 510 eV) chose the structures. r²SCAN+rVV10 (510 eV) and RPBE (510 eV) relaxed those again wherever they give a value, with no wider search. All are on r²SCAN+rVV10's lattice. In the DFT code each final energy had a search for lower electronic states with collinear spins, which doesn't try every magnetic order. There is no spin–orbit, zero-point or thermal term, and no vibrations were calculated. The free atom is in each method's lowest state, which needn't be the real atom's.", "search": "The learned potentials PET-MAD-S v1.6.0 and PET-OMat-S v1.0.0 (with D3) and a third one relaxed 470 random, grown and altered starts, and any that split or came within 4.3 Å of its periodic image was dropped. PBEsol at 450 eV on a 2×2 k-mesh shifted off Γ began to relax 24 of their low structures, and went on with 9, of which 2 had the full settings. A potential also chose some of the relaxations' steps, but every structure here ends on DFT's own forces (at most 0.06 eV/Å, or 0.08 in the other relaxed methods).", "definitions": "A cluster is heaped if an atom sits on top of others, or stands over 1.2 Å above one and clearly further from the slab, so an upright one counts. Any other is called flat, and can be tilted, puckered or even three-dimensional. Either may be a saddle. One under which a bond of the slab has parted counts apart, as reacted. Reactions, alloying and defects weren't searched for. But for their difference, the energies are of the lower of flat and heaped, and a positive binding is a gain.", "known_errors": "This method missed our own marks against measurements. In r²SCAN+rVV10, dimers' binding on metals had a median error of 47% (0.09 eV; always guessing the measured median gives 34%), too strong in 6 of 14, with the right sign in 10 of 11 changes over 0.1 eV. Lone atoms' binding, nearly all on metals, had a median error of 26% (0.53 eV; always guessing the measured median gives 15%), too strong in 21 of 26, with the right sign in 48 of 62 changes over 0.1 eV. Whether the flat cluster of six is the lower gave the observed wetting in 50 of 59 pairs, and wrongly said 'wets' in 9 and 'does not wet' in 0, while guessing that metals alone are wetted gets 50. No nitride, silica or passivated face was among these. A search of twice the effort from another seed, on 25 random pairs of this sort, ended over 0.1 eV lower for 8 of 129 structures and as much higher for 1 (by at most 1.2 eV, or 11% of that one's binding against free atoms). It found 6 forms that the first hadn't, and missed 3. With a denser mesh (and a metal one layer thicker) or a wider sheet, the binding per atom of 12 clusters of four against free atoms moved by at most 0.09 eV (2%). Heaped less flat moved by at most 0.11 eV (10% of its mean size), but for one case whose new search missed the lowest heap, by 2.0 eV.", "doubts": ["Some of these results are doubtful; see the notes after them."], "energies_eV": {"heaped less flat, for the whole cluster (positive if flat is lower)": {"PBEsol": 0.06, "r²SCAN+rVV10": 0.06, "RPBE": -0.17}, "binding per atom, against lone adatoms": {"PBEsol": 0.83, "r²SCAN+rVV10": 0.94, "RPBE": 0.97}, "binding of the last atom, against a lone adatom": {"PBEsol": 0.82, "r²SCAN+rVV10": 1.03, "RPBE": 1.1}, "energy per atom over the bulk metal": {"PBEsol": 1.42, "r²SCAN+rVV10": 1.45, "RPBE": 1.4}, "binding per atom, against free atoms": {"PBEsol": 5.7, "r²SCAN+rVV10": 4.54, "RPBE": 4.25}, "binding against two clusters, of 3 and 2 atoms": {"PBEsol": 1.86, "r²SCAN+rVV10": 1.98, "RPBE": 1.92}}, "agreement_on_the_sign": {"heaped less flat, for the whole cluster (positive if flat is lower)": "the methods disagree", "binding per atom, against lone adatoms": "all 3 methods agree"}, "structures_in_PBEsol": {"surface_cell_ang": [[12.01, 0.0], [0.0, 12.01]], "flat": {"shape": "planar", "raised_atoms": 0, "distances_between_neighbours_ang": [2.34, 2.43, 2.43, 2.62, 2.79, 3.02], "each_atom's_nearest_in_the_slab_ang": ["Mo 2.66, Mo 2.66, Mo 2.74, Mo 2.99", "Mo 2.64, Mo 2.68, Mo 2.72, Mo 2.83", "N 2.02", "Mo 2.34, Mo 2.52", "N 2.11"], "heights_over_the_clean_slab's_highest_atom_but_H_ang": [1.5, 1.34, 1.57, 1.41, 1.8], "largest_move_of_a_slab_atom_but_H_ang": 0.4, "bader_charge_e": 0.32, "atoms'_Hirshfeld_moments_muB": [0.0, 0.0, 0.0, 0.0, 0.0], "moment_of_the_cell_muB": 0.0, "work_function_eV": 4.07, "binding_within_the_cluster_lifted_off_and_frozen_eV": 12.26, "binding_of_that_frozen_cluster_to_the_slab_eV": 16.22, "distance_to_its_periodic_image_ang": 6.7, "atoms_from_its_middle_ang": ["Mo 2.20 1.00 -0.03", "Mo -0.51 -1.69 -0.18", "Mo -0.40 0.72 0.05", "Mo -3.13 1.25 -0.11", "Mo 1.84 -1.29 0.28"], "nearest_slab_atoms_ang": ["N -0.47 1.23 -1.90", "N 2.53 -1.94 -1.61", "Mo -2.09 2.57 -1.73", "Mo -2.27 -0.47 -1.73", "Mo 1.01 -0.33 -1.99", "Mo 1.10 2.68 -1.77", "Mo 0.86 -3.35 -1.77", "Mo 3.91 -0.27 -1.75", "Mo -4.94 2.58 -1.77", "Mo -2.05 -3.39 -1.85", "Mo 3.96 2.62 -1.83", "Mo -5.05 -0.32 -1.81", "N -3.57 4.22 -1.60"]}, "heaped": {"shape": "three-dimensional", "raised_atoms": 1, "distances_between_neighbours_ang": [2.35, 2.35, 2.53, 2.53, 2.57, 2.57, 2.61, 2.7], "each_atom's_nearest_in_the_slab_ang": ["Mo 3.71", "N 2.07", "Mo 2.57, Mo 2.69, Mo 2.69, Mo 2.93", "N 2.07", "Mo 2.57, Mo 2.71, Mo 2.71"], "heights_over_the_clean_slab's_highest_atom_but_H_ang": [3.34, 1.75, 1.41, 1.75, 1.44], "largest_move_of_a_slab_atom_but_H_ang": 0.27, "bader_charge_e": 0.57, "atoms'_Hirshfeld_moments_muB": [0.0, 0.0, 0.0, 0.0, 0.0], "moment_of_the_cell_muB": 0.0, "work_function_eV": 3.96, "binding_within_the_cluster_lifted_off_and_frozen_eV": 15.05, "binding_of_that_frozen_cluster_to_the_slab_eV": 13.38, "distance_to_its_periodic_image_ang": 9.5, "atoms_from_its_middle_ang": ["Mo -0.05 -0.05 1.40", "Mo -1.20 1.25 -0.19", "Mo -1.30 -1.30 -0.53", "Mo 1.25 -1.20 -0.19", "Mo 1.31 1.31 -0.50"], "nearest_slab_atoms_ang": ["N -1.55 1.57 -2.20", "N 1.57 -1.55 -2.20", "Mo 0.02 0.02 -2.31", "Mo -0.09 -3.05 -2.18", "Mo -3.05 -0.09 -2.18", "Mo 0.12 3.07 -2.18", "Mo 3.07 0.12 -2.18", "Mo -2.98 -2.98 -2.24", "Mo 3.00 3.00 -2.25", "Mo 3.04 -3.01 -2.31", "Mo -3.01 3.04 -2.31"]}}, "lone_adatom": {"binding_against_the_free_atom_eV": {"PBEsol": 4.87, "r²SCAN+rVV10": 3.61, "RPBE": 3.28}, "in_PBEsol": {"each_atom's_nearest_in_the_slab_ang": ["Mo 2.49, Mo 2.49, Mo 2.53, Mo 2.54"], "heights_over_the_clean_slab's_highest_atom_but_H_ang": [1.08], "largest_move_of_a_slab_atom_but_H_ang": 0.11, "bader_charge_e": -0.1, "atoms'_Hirshfeld_moments_muB": [0.0], "moment_of_the_cell_muB": 0.0, "work_function_eV": 3.79}}, "free_atom's_unpaired_electrons": {"PBEsol": 6.0, "r²SCAN+rVV10": 6.0, "RPBE": 6.0}, "bulk_metal_cohesive_energy_eV": {"PBEsol": 7.12, "r²SCAN+rVV10": 5.99, "RPBE": 5.65}, "clean_slab_in_PBEsol": {"work_function_eV": 3.91}, "other_runs": "Those of the lone adatom, the clean slab and the other references are in this pair's record of two atoms, and each smaller cluster's in its own.", "notes_on_the_results": {"doubts": ["With 2 and 3 Mo a reacted structure lies lower in PBEsol, so the intact ones that the energies use are only metastable.", "The clean slab is magnetic in r²SCAN+rVV10, which may be an artefact, and the energies there include whatever of that magnetism the metal quenches."]}, "run_times": ["relaxations with a learned potential, and not DFT, 5 runs (101 atoms): 1 to 19 s each on one shared H100.", "search for a cluster's structures on the learned potential PET-MAD-S v1.6.0 (101 atoms): 497 s on 8 vCPUs (Intel Xeon).", "search for a cluster's structures on the learned potential PET-OMat-S v1.0.0 (101 atoms): 447 s on 8 vCPUs (Intel Xeon).", "PBEsol points of a first look at a cluster, in the DFT code, 11 runs (101 atoms): 126 to 236 s each on 16 vCPUs (AMD EPYC, Intel Xeon).", "PBEsol points of a first look at a cluster (first steps chosen on PET-MAD-S v1.6.0, corrected to them), in the DFT code, 7 runs (101 atoms): 153 to 353 s each on 16 vCPUs (AMD EPYC, Intel Xeon).", "PBEsol points of a first look at a cluster (first steps chosen on PET-OMat-S v1.0.0, corrected to them), in the DFT code, 6 runs (101 atoms): 132 to 245 s each on 16 vCPUs (AMD EPYC, Intel Xeon).", "PBEsol points that relax a cluster (first steps chosen on PET-MAD-S v1.6.0, corrected to them), in the DFT code, 4 runs (101 atoms): 165 to 548 s each on 8 vCPUs (AMD EPYC, Intel Xeon).", "PBEsol points that relax a cluster (first steps chosen on PET-OMat-S v1.0.0, corrected to them), in the DFT code, 2 runs (101 atoms): 392 to 425 s each on 8 vCPUs (Intel Xeon).", "PBEsol points that relax a cluster, in the DFT code, 3 runs (101 atoms): 89 to 189 s each on 8 vCPUs (AMD EPYC, Intel Xeon).", "PBEsol points that relax a cluster, with the search for lower states (first steps chosen on PET-MAD-S v1.6.0, corrected to them), in the DFT code, 2 runs (101 atoms): 468 to 651 s each on 32 vCPUs (AMD EPYC, Intel Xeon).", "r²SCAN+rVV10 points that relax a cluster, with the search for lower states (first steps chosen on PET-MAD-S v1.6.0, corrected to them), in the DFT code, 2 runs (101 atoms): 2,065 to 2,796 s each on 32 vCPUs (AMD EPYC, Intel Xeon).", "RPBE points that relax a cluster, with the search for lower states (first steps chosen on PET-MAD-S v1.6.0, corrected to them), in the DFT code, 2 runs (101 atoms): 1,697 to 2,429 s each on 32 vCPUs (Intel Xeon).", "PBEsol single points of a cluster lifted off its slab, with the search for lower states, in the DFT code, 2 runs (5 atoms): 96 to 141 s each on 8 vCPUs (Intel Xeon)."]}